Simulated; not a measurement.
{"material": "Pm-3n Nb₃Pt(100) on P4/nmm CaHI(001)", "family": "metals on semiconductors and insulators", "design": {"substrate": "CaHI", "film": "Nb3Pt", "fit": 1}, "method": "One abrupt interface between two stoichiometric slabs in vacuum, at 0 K, with the film strained to the substrate. Indices are on the axes of each space group's standard setting. Each crystal was relaxed beforehand in r²SCAN+rVV10 in VASP. The learned potential PET-MAD ranked its faces and endings, and with D3 chose the arrangement, and but for magnetic metals and some other magnets set the film's thinning and inner displacements and each slab's far face, which DFT holds as they are. r²SCAN+rVV10 in our DFT code (PAW, 480 eV, dipole correction) relaxed up to 6 Å on each side of the interface, and the same atoms of each slab alone, for up to three pairs of endings. The values are those of the pair with the highest work of separation less the cost of its two cuts, which is the potential's less what the bare slabs gain in DFT. Band edges are those of the unstrained bulk crystals in HSE06, plus any spin–orbit shift from r²SCAN in VASP, lined up by the atoms' potentials in each slab's middle, and followed to the interface along any field there.", "check_against_measurements": {"summary": "The barriers were compared with published measurements on 249 pairs, whatever face was measured and with a pair's two barriers related by its measured gap, and were 0.45 eV off for electrons and 0.53 for holes (root mean square), with the largest misses on wide gaps. Their differences between two substrates under one metal beat predicting none, though for electrons only narrowly without the gaps of over 5 eV, but those between two metals on one substrate didn't: they were 0.44 eV off against 0.38, though 70% of those measured at 0.2 eV or more had the right sign. The works were compared with those of 62 pairs, mostly from liquid drops on ceramics or glass and then raised by 28% (the median by which the solid metals' calculated surface energies exceed their liquids' measured surface tensions), and were 0.76 J/m² too high on average, most of all on nitrides, SiC and diamond, and their differences were worse than predicting none (1.04 against 0.54 J/m²). The dipole is unchecked. Where two metals' barriers were calculated to differ by 0.65 eV or more, the measured difference was typically a third of that, so a ranking of metals is the calculation's, and may not hold in real contacts. The 25 electron barriers that were calculated at 0.6 eV or less, with 1.5 eV or more for holes, were 0.5 eV too low on average. About a fifth of the library was added after this comparison: most of its magnets, ordered alloys and semimetals, every crystal of over 24 atoms, and those with Pr, Nd or a noble gas. Eleven electron barriers with those metals, seven of them Cr's, were then 0.77 eV off, or 0.43 without Cr on BN, which was 2.2 eV too low. Three more were stopped unfinished.", "properties": {"electron barrier": {"bar": "missed, with an error in a change of substrate of 0.63 eV, against a bar of 0.40 and 1.31 for predicting no change", "least_change_taken_as_resolved": "0.65 eV"}, "hole barrier": {"bar": "missed, with an error in a change of substrate of 0.80 eV, against a bar of 0.40 and 1.71 for predicting no change", "least_change_taken_as_resolved": "0.8 eV"}}, "failed": {"a barrier's change between two metals on one substrate": "an error of 0.44 eV, against a bar of 0.40 and 0.38 for predicting no change", "work of separation": "an error in a change of 1.04 J/m², against a bar of 0.45 and 0.54 for predicting no change"}}, "known_limit": "Against measurements of liquid metals on crystals with a gap, this method's works of separation did worse than predicting no change. They are those of ideal, clean faces, and can be many times the measured ones, above all on diamond, SiC and nitrides.", "warnings": ["Nothing tests how far the two crystals would react in time, or whether this interface could be grown. Other faces, endings or oxygen contents can give very different values."], "substrate": {"formula": "CaHI", "space_group": "P4/nmm", "lattice_lengths_A": [4.012, 4.012, 8.758], "face": "(001)", "cells_in_the_ending": 1, "outer_planes_before_relaxing": "I, Ca at 1.6 Å, H₂ at 2.8 Å", "on_the_relaxed_bare_face": "each element's outermost atom lies at a depth of 0.0 Å for I, 1.6 Å for Ca and 2.8 Å for H", "hse06_gap_eV": 3.91, "r2scan_rvv10_gap_without_spin_orbit_coupling_eV": 3.6, "spin_orbit_coupling_included": true, "bare_ionisation_energy_eV": 6.61, "bare_electron_affinity_eV": 2.7}, "film": {"formula": "Nb3Pt", "space_group": "Pm-3n", "lattice_lengths_A": [5.159, 5.159, 5.159], "face": "(100)", "cells_in_the_ending": 1, "outer_planes_before_relaxing": "Nb₂Pt, Nb at 1.3 Å, Nb₂Pt at 2.6 Å", "on_the_relaxed_bare_face": "each element's outermost atom lies at a depth of 0.0 Å for Nb and 0.1 Å for Pt", "note": "The lattice lengths are the unstrained crystal's, and the bare levels the strained film's.", "bare_work_function_eV": 4.48}, "fit": "5 cells of Nb₃Pt(100) on 8 of CaHI(001), with [02-1] along [110], in 128.7 Å² and 244 atoms; the film is strained by −1.6% and −1.6% in the plane and +1.6% along its normal", "values": {"electron_barrier_eV": 0.68, "hole_barrier_eV": 3.24, "work_of_separation_J_per_m2": 0.58, "shortest_distance_across_A": 2.98, "interface_dipole_eV": 1.1}, "standard_errors": {"work_of_separation_J_per_m2": 0.08, "electron_barrier_eV": 0.03, "hole_barrier_eV": 0.03, "interface_dipole_eV": 0.32, "shortest_distance_across_A": 0.01}, "definitions": {"electron_barrier_eV": "The substrate's conduction edge less the Fermi level.", "hole_barrier_eV": "The Fermi level less the substrate's valence edge.", "work_of_separation_J_per_m2": "The energy to part the interface into two relaxed slabs, with the film still strained.", "shortest_distance_across_A": "The shortest distance between an atom of the substrate and one of the film.", "interface_dipole_eV": "How far joining raises the film's levels against the substrate's, from where a common vacuum level puts them.", "standard_errors": "Rough allowances for tied endings, a field in a slab, charge in r²SCAN's bands or a semimetal's gap on the k-mesh. They aren't statistical, and leave out the method's own error."}, "search": ["the learned potential PET-MAD, with D3's dispersion, relaxed 32 placings of 2 pairs of endings, and has a work of separation of 0.56 J/m² for this one", "CaHI ends, before relaxing and in one cell of its face, in I, Ca at 1.6 Å, H₂ at 2.8 Å", "Nb₃Pt ends, before relaxing and in one cell of its face, in Nb₂Pt, Nb at 1.3 Å, Nb₂Pt at 2.6 Å"], "other_endings": ["in the same DFT with Nb₃Pt ending in Nb, Nb₂Pt at 1.3 Å, Nb at 2.6 Å, which ranks 0.16 J/m² behind: electron barrier 0.61 eV, hole barrier 3.30 eV, dipole +0.46 eV and work of separation 0.43 J/m², with a bare work function of 3.78 eV for Nb₃Pt and Nb–I nearest across (its joined cell's furthest atom, of Nb, moved 0.20 Å)", "another pair of endings ties with the first, in this ranking or in the potential's alone, so its values could have come first"], "bonding": "shortest distance across 2.98 Å (Nb–I, the film's atom first); contacts within 1.17 times their covalent radii and 0.7 Å of both atoms' shortest: Nb–I 6.2 per nm² at 2.98–3.17 Å", "structure": {"cell_A": [[8.023, 8.023, 0.0], [-8.023, 8.023, 0.0], [0.0, 0.0, 51.2]], "symbols": "I Ca H H Ca I I Ca H H Ca I I Ca H H Ca I I Ca H H Ca I I Ca H H Ca I I Ca H H Ca I I Ca H H Ca I I Ca H H Ca I I Ca H H Ca I I Ca H H Ca I I Ca H H Ca I I Ca H H Ca I I Ca H H Ca I I Ca H H Ca I I Ca H H Ca I I Ca H H Ca I I Ca H H Ca I I Ca H H Ca I I Ca H H Ca I I Ca H H Ca I I Ca H H Ca I I Ca H H Ca I I Ca H H Ca I I Ca H H Ca I Nb Nb Nb Pt Nb Nb Nb Pt Nb Nb Nb Pt Nb Nb Nb Pt Nb Nb Nb Pt Nb Nb Nb Pt Nb Nb Nb Pt Nb Nb Nb Pt Nb Nb Nb Pt Nb Nb Nb Pt Nb Nb Nb Pt Nb Nb Nb Pt Nb Nb Nb Pt Nb Nb Nb Pt Nb Nb Nb Pt Nb Nb Nb Pt Nb Nb Nb Pt Nb Nb Nb Pt Nb Nb Nb Pt Nb Nb Nb Pt Nb Nb Nb Pt Nb Nb Nb Pt Nb Nb Nb Pt Nb Nb Nb Pt Nb Nb Nb Pt", "substrate_atoms": 144, "positions_from_the_learned_potential_A": [[-2.0, 4.01, 6.89], [-4.01, 6.02, 8.48], [-4.01, 4.01, 9.7], [-2.01, 6.02, 9.7], [-2.01, 4.01, 10.91], [-4.01, 6.02, 12.48], [-2.01, 4.01, 15.67], [-4.01, 6.02, 17.24], [-4.01, 4.01, 18.45], [-2.01, 6.02, 18.45], [-2.01, 4.01, 19.67], [-4.01, 6.02, 21.24], [-2.01, 4.01, 24.42], [-4.02, 6.02, 25.94], [4.02, 12.02, 27.15], [-1.98, 6.02, 27.16], [-2.02, 4.03, 28.3], [-4.01, 6.0, 29.83], [-2.0, 8.02, 6.89], [-4.01, 10.03, 8.48], [-4.01, 8.02, 9.7], [-2.01, 10.03, 9.7], [-2.01, 8.02, 10.91], [-4.01, 10.03, 12.48], [-2.01, 8.02, 15.67], [-4.01, 10.03, 17.24], [-4.01, 8.02, 18.45], [-2.01, 10.03, 18.45], [-2.01, 8.02, 19.67], [-4.01, 10.03, 21.24], [-2.01, 8.02, 24.42], [-4.02, 10.03, 25.93], [-4.03, 8.04, 27.16], [-2.04, 10.04, 27.16], [-2.01, 8.04, 28.28], [-4.02, 9.93, 29.98], [-6.01, 8.02, 6.89], [0.0, 2.0, 8.48], [-8.02, 8.02, 9.7], [2.0, 2.01, 9.7], [-6.02, 8.02, 10.91], [0.0, 2.01, 12.48], [-6.02, 8.02, 15.67], [0.0, 2.01, 17.24], [0.0, 0.0, 18.45], [2.01, 2.01, 18.45], [-6.02, 8.02, 19.67], [0.0, 2.01, 21.24], [-6.02, 8.02, 24.42], [0.0, 2.0, 25.93], [8.02, 8.02, 27.24], [1.98, 2.0, 27.23], [-6.01, 8.0, 28.36], [0.01, 1.99, 30.1], [2.01, 4.01, 6.89], [0.0, 6.02, 8.48], [0.0, 4.01, 9.7], [2.0, 6.02, 9.7], [2.01, 4.01, 10.91], [0.0, 6.02, 12.48], [2.01, 4.01, 15.67], [0.0, 6.02, 17.24], [0.0, 4.01, 18.45], [2.01, 6.02, 18.45], [2.01, 4.01, 19.67], [0.0, 6.02, 21.24], [2.01, 4.01, 24.42], [0.01, 6.02, 25.92], [0.01, 4.01, 27.23], [2.03, 6.02, 27.24], [2.02, 4.0, 28.37], [-0.0, 6.08, 29.92], [2.01, 8.02, 6.89], [0.0, 10.03, 8.48], [0.0, 8.02, 9.7], [2.0, 10.03, 9.7], [2.01, 8.02, 10.91], [0.0, 10.03, 12.48], [2.01, 8.02, 15.67], [0.0, 10.03, 17.24], [0.0, 8.02, 18.45], [2.01, 10.03, 18.45], [2.01, 8.02, 19.67], [0.0, 10.03, 21.24], [2.01, 8.02, 24.42], [-0.0, 10.03, 25.94], [0.02, 8.02, 27.17], [2.03, 10.02, 27.17], [1.99, 8.05, 28.38], [0.0, 10.06, 29.86], [2.01, 12.03, 6.89], [0.0, 14.04, 8.48], [0.0, 12.03, 9.7], [2.0, 14.04, 9.7], [2.01, 12.03, 10.91], [0.0, 14.04, 12.48], [2.01, 12.03, 15.67], [0.0, 14.04, 17.24], [0.0, 12.03, 18.45], [-6.02, 6.02, 18.45], [2.01, 12.03, 19.67], [0.0, 14.04, 21.24], [2.01, 12.03, 24.42], [-0.01, 14.04, 25.93], [-0.02, 12.05, 27.15], [1.97, 14.05, 27.17], [1.99, 12.03, 28.28], [-0.02, 13.98, 29.97], [-2.0, 12.03, 6.89], [4.01, 6.02, 8.48], [-4.01, 12.03, 9.7], [6.02, 6.02, 9.7], [-2.01, 12.03, 10.91], [4.01, 6.02, 12.48], [-2.01, 12.03, 15.67], [4.01, 6.02, 17.24], [4.01, 4.01, 18.45], [6.02, 6.02, 18.45], [-2.01, 12.03, 19.67], [4.01, 6.02, 21.24], [-2.01, 12.03, 24.42], [4.01, 6.02, 25.93], [-4.02, 12.03, 27.24], [5.98, 6.02, 27.23], [-1.99, 12.01, 28.35], [4.02, 5.93, 30.15], [6.02, 8.02, 6.89], [4.01, 10.03, 8.48], [4.01, 8.02, 9.7], [6.02, 10.03, 9.7], [6.02, 8.02, 10.91], [4.01, 10.03, 12.48], [6.02, 8.02, 15.67], [4.01, 10.03, 17.24], [4.01, 8.02, 18.45], [-2.01, 2.01, 18.45], [6.02, 8.02, 19.67], [4.01, 10.03, 21.24], [6.02, 8.02, 24.42], [4.01, 10.02, 25.92], [4.01, 8.01, 27.25], [-1.98, 2.0, 27.21], [6.02, 8.01, 28.37], [4.06, 10.08, 29.91], [3.2, 3.28, 44.31], [1.23, 1.26, 43.1], [-4.43, 8.5, 43.1], [0.8, 4.08, 43.2], [3.2, 3.28, 41.87], [0.4, 2.89, 40.61], [-0.41, 0.47, 40.61], [-5.62, 8.9, 40.55], [3.21, 3.28, 39.26], [1.21, 1.27, 37.99], [-4.41, 8.49, 37.99], [0.8, 4.09, 37.98], [3.21, 3.28, 36.63], [0.4, 2.88, 35.4], [-0.4, 0.48, 35.4], [-5.6, 8.9, 35.43], [3.22, 3.3, 33.98], [1.26, 1.28, 32.92], [-4.43, 8.58, 32.75], [0.82, 4.08, 32.98], [-0.01, 9.7, 44.31], [-1.98, 7.68, 43.1], [0.38, 6.9, 43.1], [-2.41, 10.5, 43.2], [-0.0, 9.7, 41.87], [-2.81, 9.3, 40.61], [-3.61, 6.89, 40.61], [-0.8, 7.29, 40.55], [-0.0, 9.7, 39.26], [-2.0, 7.69, 37.99], [0.4, 6.89, 37.99], [-2.41, 10.5, 37.98], [-0.01, 9.69, 36.61], [-2.82, 9.31, 35.38], [-3.63, 6.9, 35.41], [-0.79, 7.28, 35.46], [0.0, 9.7, 33.92], [-1.98, 7.7, 33.05], [0.35, 6.84, 32.79], [-2.38, 10.56, 32.95], [-6.43, 6.49, 44.31], [-0.38, 12.5, 43.1], [1.99, 11.71, 43.1], [7.22, 7.29, 43.2], [-6.42, 6.49, 41.87], [-1.21, 14.12, 40.61], [-2.01, 11.7, 40.61], [0.8, 12.11, 40.55], [-6.42, 6.49, 39.26], [-0.39, 12.51, 37.99], [2.01, 11.7, 37.99], [7.22, 7.3, 37.98], [-6.42, 6.49, 36.62], [-1.19, 14.11, 35.37], [-1.98, 11.71, 35.37], [0.78, 12.11, 35.45], [-6.42, 6.54, 33.97], [-0.35, 12.56, 32.73], [1.99, 11.75, 33.04], [7.22, 7.35, 32.95], [-1.61, 4.89, 44.31], [4.44, 10.89, 43.1], [-1.22, 2.08, 43.1], [-4.02, 5.69, 43.2], [-1.61, 4.89, 41.87], [-4.42, 4.49, 40.61], [2.8, 10.1, 40.61], [-2.41, 2.48, 40.55], [-1.61, 4.89, 39.26], [4.42, 10.9, 37.99], [-1.2, 2.08, 37.99], [-4.02, 5.69, 37.98], [-1.61, 4.89, 36.62], [-4.4, 4.48, 35.41], [2.81, 10.1, 35.4], [-2.42, 2.48, 35.44], [-1.64, 4.85, 33.97], [4.41, 10.82, 32.8], [-1.24, 2.09, 32.93], [-4.02, 5.71, 33.0], [4.81, 8.09, 44.31], [2.83, 6.08, 43.1], [5.2, 5.29, 43.1], [2.4, 8.9, 43.2], [4.81, 8.09, 41.87], [2.0, 7.7, 40.61], [1.2, 5.29, 40.61], [4.01, 5.69, 40.55], [4.81, 8.1, 39.26], [2.81, 6.09, 37.99], [5.21, 5.28, 37.99], [2.4, 8.9, 37.98], [4.81, 8.09, 36.63], [1.99, 7.7, 35.39], [1.19, 5.3, 35.39], [4.01, 5.69, 35.45], [4.82, 8.1, 33.99], [2.8, 6.13, 32.93], [5.24, 5.31, 32.92], [2.37, 8.86, 32.96]], "relaxed_positions_A": [[-2.0, 4.01, 6.89], [-4.01, 6.02, 8.48], [-4.01, 4.01, 9.7], [-2.01, 6.02, 9.7], [-2.01, 4.01, 10.91], [-4.01, 6.02, 12.48], [-2.01, 4.01, 15.67], [-4.01, 6.02, 17.24], [-4.01, 4.01, 18.45], [-2.01, 6.02, 18.45], [-2.01, 4.01, 19.67], [-4.01, 6.02, 21.24], [-2.01, 4.01, 24.42], [-4.01, 6.01, 26.01], [4.02, 12.0, 27.16], [-1.96, 6.01, 27.16], [-2.01, 4.02, 28.37], [-4.01, 6.02, 29.77], [-2.0, 8.02, 6.89], [-4.01, 10.03, 8.48], [-4.01, 8.02, 9.7], [-2.01, 10.03, 9.7], [-2.01, 8.02, 10.91], [-4.01, 10.03, 12.48], [-2.01, 8.02, 15.67], [-4.01, 10.03, 17.24], [-4.01, 8.02, 18.45], [-2.01, 10.03, 18.45], [-2.01, 8.02, 19.67], [-4.01, 10.03, 21.24], [-2.01, 8.02, 24.42], [-4.03, 10.03, 25.98], [-4.03, 8.04, 27.14], [-2.04, 10.03, 27.17], [-2.01, 8.03, 28.32], [-4.06, 9.93, 29.95], [-6.01, 8.02, 6.89], [0.0, 2.0, 8.48], [-8.02, 8.02, 9.7], [2.0, 2.01, 9.7], [-6.02, 8.02, 10.91], [0.0, 2.01, 12.48], [-6.02, 8.02, 15.67], [0.0, 2.01, 17.24], [0.0, 0.0, 18.45], [2.01, 2.01, 18.45], [-6.02, 8.02, 19.67], [0.0, 2.01, 21.24], [-6.02, 8.02, 24.42], [-0.0, 2.0, 25.97], [8.0, 8.0, 27.23], [1.96, 2.01, 27.22], [-6.02, 7.99, 28.36], [-0.02, 1.96, 30.06], [2.01, 4.01, 6.89], [0.0, 6.02, 8.48], [0.0, 4.01, 9.7], [2.0, 6.02, 9.7], [2.01, 4.01, 10.91], [0.0, 6.02, 12.48], [2.01, 4.01, 15.67], [0.0, 6.02, 17.24], [0.0, 4.01, 18.45], [2.01, 6.02, 18.45], [2.01, 4.01, 19.67], [0.0, 6.02, 21.24], [2.01, 4.01, 24.42], [0.02, 6.02, 25.97], [0.01, 4.0, 27.24], [2.03, 6.0, 27.26], [2.0, 3.99, 28.48], [-0.02, 6.06, 29.96], [2.01, 8.02, 6.89], [0.0, 10.03, 8.48], [0.0, 8.02, 9.7], [2.0, 10.03, 9.7], [2.01, 8.02, 10.91], [0.0, 10.03, 12.48], [2.01, 8.02, 15.67], [0.0, 10.03, 17.24], [0.0, 8.02, 18.45], [2.01, 10.03, 18.45], [2.01, 8.02, 19.67], [0.0, 10.03, 21.24], [2.01, 8.02, 24.42], [0.0, 10.02, 26.01], [0.02, 8.0, 27.17], [2.05, 10.0, 27.18], [1.99, 8.04, 28.45], [-0.0, 10.03, 29.85], [2.01, 12.03, 6.89], [0.0, 14.04, 8.48], [0.0, 12.03, 9.7], [2.0, 14.04, 9.7], [2.01, 12.03, 10.91], [0.0, 14.04, 12.48], [2.01, 12.03, 15.67], [0.0, 14.04, 17.24], [0.0, 12.03, 18.45], [-6.02, 6.02, 18.45], [2.01, 12.03, 19.67], [0.0, 14.04, 21.24], [2.01, 12.03, 24.42], [-0.02, 14.03, 25.97], [-0.02, 12.04, 27.15], [1.96, 14.03, 27.16], [1.99, 12.02, 28.32], [-0.0, 13.93, 29.96], [-2.0, 12.03, 6.89], [4.01, 6.02, 8.48], [-4.01, 12.03, 9.7], [6.02, 6.02, 9.7], [-2.01, 12.03, 10.91], [4.01, 6.02, 12.48], [-2.01, 12.03, 15.67], [4.01, 6.02, 17.24], [4.01, 4.01, 18.45], [6.02, 6.02, 18.45], [-2.01, 12.03, 19.67], [4.01, 6.02, 21.24], [-2.01, 12.03, 24.42], [4.0, 6.01, 26.0], [-4.03, 12.02, 27.26], [5.98, 6.01, 27.24], [-1.99, 11.99, 28.41], [4.02, 5.97, 30.12], [6.02, 8.02, 6.89], [4.01, 10.03, 8.48], [4.01, 8.02, 9.7], [6.02, 10.03, 9.7], [6.02, 8.02, 10.91], [4.01, 10.03, 12.48], [6.02, 8.02, 15.67], [4.01, 10.03, 17.24], [4.01, 8.02, 18.45], [-2.01, 2.01, 18.45], [6.02, 8.02, 19.67], [4.01, 10.03, 21.24], [6.02, 8.02, 24.42], [4.02, 10.01, 25.97], [4.02, 8.0, 27.27], [-1.98, 1.98, 27.22], [6.02, 8.0, 28.46], [4.04, 10.09, 29.95], [3.22, 3.35, 44.35], [1.25, 1.33, 43.14], [-4.41, 8.57, 43.14], [0.82, 4.15, 43.24], [3.23, 3.35, 41.91], [0.42, 2.95, 40.65], [-0.39, 0.54, 40.65], [-5.6, 8.96, 40.59], [3.23, 3.35, 39.3], [1.23, 1.34, 38.03], [-4.39, 8.56, 38.03], [0.82, 4.15, 38.02], [3.23, 3.35, 36.66], [0.42, 2.93, 35.49], [-0.37, 0.55, 35.48], [-5.56, 8.96, 35.37], [3.27, 3.36, 33.98], [1.27, 1.35, 32.89], [-4.42, 8.66, 32.72], [0.85, 4.13, 33.09], [0.01, 9.76, 44.35], [-1.96, 7.75, 43.14], [0.4, 6.96, 43.14], [-2.39, 10.57, 43.24], [0.02, 9.76, 41.91], [-2.79, 9.37, 40.65], [-3.59, 6.96, 40.65], [-0.78, 7.36, 40.59], [0.02, 9.77, 39.3], [-1.98, 7.76, 38.03], [0.42, 6.95, 38.03], [-2.39, 10.57, 38.02], [0.02, 9.76, 36.66], [-2.79, 9.35, 35.47], [-3.59, 6.97, 35.48], [-0.74, 7.33, 35.42], [0.01, 9.76, 33.96], [-2.0, 7.76, 33.05], [0.39, 6.91, 32.8], [-2.33, 10.61, 33.03], [-6.41, 6.56, 44.35], [-0.36, 12.56, 43.14], [2.01, 11.78, 43.14], [7.24, 7.36, 43.24], [-6.4, 6.56, 41.91], [-1.19, 14.18, 40.65], [-1.99, 11.77, 40.65], [0.82, 12.17, 40.59], [-6.4, 6.56, 39.3], [-0.37, 12.57, 38.03], [2.03, 11.77, 38.03], [7.24, 7.36, 38.02], [-6.39, 6.56, 36.65], [-1.18, 14.16, 35.48], [-1.98, 11.79, 35.47], [0.78, 12.19, 35.4], [-6.38, 6.58, 33.97], [-0.33, 12.63, 32.73], [2.02, 11.76, 33.02], [7.25, 7.39, 33.08], [-1.59, 4.95, 44.35], [4.46, 10.96, 43.14], [-1.2, 2.15, 43.14], [-4.0, 5.75, 43.24], [-1.59, 4.95, 41.91], [-4.4, 4.56, 40.65], [2.82, 10.17, 40.65], [-2.39, 2.55, 40.59], [-1.59, 4.95, 39.3], [4.44, 10.97, 38.03], [-1.18, 2.14, 38.03], [-4.0, 5.76, 38.02], [-1.6, 4.94, 36.66], [-4.39, 4.53, 35.47], [2.82, 10.18, 35.48], [-2.4, 2.54, 35.39], [-1.6, 4.93, 33.97], [4.46, 10.89, 32.79], [-1.22, 2.16, 32.89], [-4.0, 5.76, 33.05], [4.83, 8.16, 44.35], [2.85, 6.14, 43.14], [5.22, 5.36, 43.14], [2.42, 8.96, 43.24], [4.83, 8.16, 41.91], [2.02, 7.77, 40.65], [1.22, 5.35, 40.65], [4.03, 5.75, 40.59], [4.83, 8.16, 39.3], [2.83, 6.15, 38.03], [5.24, 5.35, 38.03], [2.42, 8.96, 38.02], [4.83, 8.16, 36.66], [2.03, 7.74, 35.48], [1.22, 5.36, 35.49], [4.03, 5.76, 35.39], [4.81, 8.15, 33.98], [2.8, 6.16, 32.88], [5.28, 5.37, 32.91], [2.38, 8.94, 33.05]], "largest_force_eV_per_A": 0.055}, "run_times": ["structure search with the learned potential PET-MAD and D3 (244 atoms): 338 s on 16 vCPUs (AMD EPYC).", "r²SCAN+rVV10 potentials and edges of a bulk crystal in our DFT code (6 atoms): 4 s on 16 vCPUs (AMD EPYC).", "HSE06 band edges of a bulk crystal in our DFT code (6 atoms): 10 s on 16 vCPUs (AMD EPYC).", "r²SCAN+rVV10 relaxation of a slab in our DFT code, 6 runs (100 to 244 atoms): 132 to 3,624 s each on 16 vCPUs (Intel Xeon).", "r²SCAN+rVV10 single point of a slab in our DFT code, 2 runs (244 atoms): 846 to 1,051 s each on 60 vCPUs (Intel Xeon).", "r²SCAN+rVV10 single point of a slab in our DFT code, 3 runs (100 to 144 atoms): 338 to 630 s each on 16 vCPUs (Intel Xeon)."]}